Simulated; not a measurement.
{"formula": "Ra3In2O5Br2", "space_group": "I4/mmm", "property": "effective masses", "method": {"name": "r²SCAN without spin–orbit coupling or phonons, as the bare bands' conductivity masses, averaged over each edge's carriers at 300 K", "program": "The DFT code and BoltzTraP2 26.3.1", "known_error": "In our tests against HSE06 with spin–orbit coupling, r²SCAN's mean masses were 8% off for the electrons of 12 semiconductors and 13% off for the holes of nine, which were mostly too light."}, "notes": ["A carrier's mass is the harmonic mean over directions.", "The distance to the next band is the least at one k-point, among the states within 0.1 eV of the edge.", "Values are capped at 50 mₑ. A heavier mass is only rough, and the interpolation's noise can make it far too light.", "Coordinates of k are in the reciprocal axes of the conventional cell.", "The remaining notes are on the crystal's structure and ground state.", "Nearly all the compounds of Ra from which the hull is built are copies of like elements' compounds, so a missing competing phase is likelier than usual.", "The gap of an oxide of Zn, Cd, In or tetravalent Sn in r²SCAN is often half the real one."], "values": {"electron_mass_mₑ": 0.27, "electron_masses_by_direction_mₑ": {"in the ab plane": 0.23, "along c": 0.44}, "electron_density_of_states_mass_mₑ": 0.27, "effective_density_of_conduction_states_at_300_K_per_cm3": 3.5e+18, "conduction_bottom_at": "Γ", "distance_to_the_next_conduction_band_eV": 1.06, "hole_mass_mₑ": 0.94, "hole_masses_by_direction_mₑ": {"in the ab plane": 0.63, "along c": "over 50"}, "hole_density_of_states_mass_mₑ": 2.4, "effective_density_of_valence_states_at_300_K_per_cm3": 9.3e+19, "valence_top_at": "zone-boundary point k = (0.5, 0.5, 0)", "distance_to_the_next_valence_band_eV": 0.0}, "structure": {"cell": {"a": 4.329, "c": 26.867}, "sites": [["Ra", "2a", 0, 0, 0], ["Ra", "4e", 0, 0, 0.1532], ["In", "4e", 0, 0, 0.423], ["O", "2b", 0, 0, 0.5], ["O", "8g", 0, 0.5, 0.0872], ["Br", "4e", 0, 0, 0.2958]], "relaxed_in": "r²SCAN", "starting_structure": "a guess, made by putting other elements into another crystal's structure, with its cell estimated from like compounds, by learned potentials and a fit to DFT's volumes"}, "ground_state": {"method": "r²SCAN", "program": "dft", "energy_above_hull_meV_per_atom": 1, "magnetic_order": "none"}, "notes_on_the_results": {"notes": ["Holes, whose edge lies at the zone-boundary point k = (0.5, 0.5, 0): 0.63 mₑ in the ab plane and 7700 along c, with a harmonic mean of 0.94. Their density-of-states mass, with all bands and valleys, is 2.40 mₑ. Two bands meet at the edge, to within 5 meV."]}, "run_times": {"this_property": ["r²SCAN single point with band energies, 3 runs (12 atoms, 49 k-points): from 15 s (bands at 1 k-point) to 42 s (bands at 54 k-points) on 4 vCPUs (Intel Xeon), summing to 85 s.", "r²SCAN single point with band energies, 4 runs (12 atoms, 49 k-points): from 16 s (bands at 115 k-points) to 38 s (bands at 320 k-points) on 16 vCPUs, summing to 92 s.", "BoltzTraP2, band interpolation and Boltzmann transport (12 atoms, 5 bands, 338 irreducible k-points): 10 s on 4 vCPUs (AMD EPYC).", "Together these used 31 vCPU-minutes."]}}